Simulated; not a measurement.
{"material": "I4₁/amd WB(001) on Pca2₁ HfO₂(100)", "family": "metals on semiconductors and insulators", "design": {"substrate": "HfO2 Pca2_1", "film": "WB", "fit": 1}, "method": "One abrupt interface between two stoichiometric slabs in vacuum, at 0 K, with the film strained to the substrate. Indices are on the axes of each space group's standard setting. Each crystal was relaxed beforehand in r²SCAN+rVV10 in VASP. The learned potential PET-MAD ranked its faces and endings, and with D3 chose the arrangement, and but for magnetic metals and some other magnets set the film's thinning and inner displacements and each slab's far face, which DFT holds as they are. r²SCAN+rVV10 in our DFT code (PAW, 480 eV, dipole correction) relaxed up to 6 Å on each side of the interface, and the same atoms of each slab alone, for up to three pairs of endings. The values are those of the pair with the highest work of separation less the cost of its two cuts, which is the potential's less what the bare slabs gain in DFT. Band edges are those of the unstrained bulk crystals in HSE06, plus any spin–orbit shift from r²SCAN in VASP, lined up by the atoms' potentials in each slab's middle, and followed to the interface along any field there.", "check_against_measurements": {"summary": "The barriers were compared with published measurements on 249 pairs, whatever face was measured and with a pair's two barriers related by its measured gap, and were 0.45 eV off for electrons and 0.53 for holes (root mean square), with the largest misses on wide gaps. Their differences between two substrates under one metal beat predicting none, though for electrons only narrowly without the gaps of over 5 eV, but those between two metals on one substrate didn't: they were 0.44 eV off against 0.38, though 70% of those measured at 0.2 eV or more had the right sign. The works were compared with those of 62 pairs, mostly from liquid drops on ceramics or glass and then raised by 28% (the median by which the solid metals' calculated surface energies exceed their liquids' measured surface tensions), and were 0.76 J/m² too high on average, most of all on nitrides, SiC and diamond, and their differences were worse than predicting none (1.04 against 0.54 J/m²). The dipole is unchecked. Where two metals' barriers were calculated to differ by 0.65 eV or more, the measured difference was typically a third of that, so a ranking of metals is the calculation's, and may not hold in real contacts. The 25 electron barriers that were calculated at 0.6 eV or less, with 1.5 eV or more for holes, were 0.5 eV too low on average. About a fifth of the library was added after this comparison: most of its magnets, ordered alloys and semimetals, every crystal of over 24 atoms, and those with Pr, Nd or a noble gas. Eleven electron barriers with those metals, seven of them Cr's, were then 0.77 eV off, or 0.43 without Cr on BN, which was 2.2 eV too low. Three more were stopped unfinished.", "properties": {"electron barrier": {"bar": "missed, with an error in a change of substrate of 0.63 eV, against a bar of 0.40 and 1.31 for predicting no change", "least_change_taken_as_resolved": "0.65 eV"}, "hole barrier": {"bar": "missed, with an error in a change of substrate of 0.80 eV, against a bar of 0.40 and 1.71 for predicting no change", "least_change_taken_as_resolved": "0.8 eV"}}, "failed": {"a barrier's change between two metals on one substrate": "an error of 0.44 eV, against a bar of 0.40 and 0.38 for predicting no change", "work of separation": "an error in a change of 1.04 J/m², against a bar of 0.45 and 0.54 for predicting no change"}}, "known_limit": "Against measurements of liquid metals on crystals with a gap, this method's works of separation did worse than predicting no change. They are those of ideal, clean faces, and can be many times the measured ones, above all on diamond, SiC and nitrides.", "warnings": ["Nothing tests how far the two crystals would react in time, or whether this interface could be grown. Other faces, endings or oxygen contents can give very different values."], "caution": "Some of these results are doubtful; see the notes after them.", "substrate": {"formula": "HfO2", "space_group": "Pca2_1", "lattice_lengths_A": [5.223, 5.015, 5.037], "face": "(100)", "cells_in_the_ending": 1, "outer_planes_before_relaxing": "O, O at 0.5 Å, Hf at 1.1 Å, Hf at 1.4 Å (the cut goes through a plane of O₂, and leaves it partly filled, with O)", "on_the_relaxed_bare_face": "each element's outermost atom lies at a depth of 0.0 Å for O and 0.9 Å for Hf", "hse06_gap_eV": 6.04, "r2scan_rvv10_gap_without_spin_orbit_coupling_eV": 4.95, "spin_orbit_coupling_included": true, "bare_ionisation_energy_eV": 8.76, "bare_electron_affinity_eV": 2.72}, "film": {"formula": "WB", "space_group": "I4_1/amd", "lattice_lengths_A": [3.123, 3.123, 16.836], "face": "(001)", "cells_in_the_ending": 1, "outer_planes_before_relaxing": "B, W at 0.7 Å, W at 2.5 Å", "on_the_relaxed_bare_face": "each element's outermost atom lies at a depth of 0.0 Å for B and 0.4 Å for W", "note": "The lattice lengths are the unstrained crystal's, and the bare levels the strained film's.", "bare_work_function_eV": 4.66}, "fit": "5 cells of WB(001) on 2 of HfO₂(100), with [120] along [011], in 50.5 Å² and 144 atoms; the film is strained by +2.0% and +1.5% in the plane and −1.2% along its normal", "values": {"electron_barrier_eV": 1.87, "hole_barrier_eV": 4.17, "work_of_separation_J_per_m2": 2.22, "shortest_distance_across_A": 2.09, "interface_dipole_eV": 0.07}, "standard_errors": {}, "definitions": {"electron_barrier_eV": "The substrate's conduction edge less the Fermi level.", "hole_barrier_eV": "The Fermi level less the substrate's valence edge.", "work_of_separation_J_per_m2": "The energy to part the interface into two relaxed slabs, with the film still strained.", "shortest_distance_across_A": "The shortest distance between an atom of the substrate and one of the film.", "interface_dipole_eV": "How far joining raises the film's levels against the substrate's, from where a common vacuum level puts them."}, "search": ["the learned potential PET-MAD, with D3's dispersion, relaxed 32 placings, and has a work of separation of 1.83 J/m² for this one", "HfO₂ ends, before relaxing and in one cell of its face, in O, O at 0.5 Å, Hf at 1.1 Å, Hf at 1.4 Å (the cut goes through a plane of O₂, and leaves it partly filled, with O)", "WB ends, before relaxing and in one cell of its face, in B, W at 0.7 Å, W at 2.5 Å"], "other_endings": [], "bonding": "shortest distance across 2.09 Å (W–O, the film's atom first); contacts within 1.17 times their covalent radii and 0.7 Å of both atoms' shortest: W–O 9.9 per nm² at 2.09–2.39 Å, B–Hf 9.9 per nm² at 2.48–2.91 Å", "structure": {"cell_A": [[5.015, 5.037, 0.0], [-5.015, 5.037, 0.0], [0.0, 0.0, 44.8]], "symbols": "O O Hf Hf O O O O Hf Hf O O O O Hf Hf O O O O Hf Hf O O O O Hf Hf O O O O Hf Hf O O O O Hf Hf O O O O Hf Hf O O O O Hf Hf O O O O Hf Hf O O O O Hf Hf O O O O Hf Hf O O O O Hf Hf O O O O Hf Hf O O B W W B B W W B B W W B B W W B B W W B B W W B B W W B B W W B B W W B B W W B B W W B B W W B B W W B B W W B B W W B", "substrate_atoms": 84, "positions_from_the_learned_potential_A": [[0.01, 8.85, 7.24], [-2.55, 6.16, 7.42], [1.2, 2.53, 8.17], [-1.22, 4.99, 8.35], [2.72, 3.43, 9.04], [0.08, 1.29, 9.29], [0.11, 3.79, 9.83], [-2.28, 5.88, 10.16], [-1.2, 7.55, 10.76], [-3.84, 5.01, 11.09], [2.18, 3.27, 11.66], [-0.18, 6.3, 12.08], [-0.19, 8.81, 12.38], [-2.87, 5.73, 12.87], [1.17, 2.52, 13.39], [-1.17, 5.04, 13.73], [2.87, 3.21, 14.25], [0.2, 1.26, 14.79], [0.2, 3.78, 14.95], [-2.15, 5.73, 15.48], [-1.17, 7.56, 16.0], [-3.85, 5.04, 16.34], [2.15, 3.21, 16.86], [-0.2, 6.3, 17.4], [-0.2, 8.82, 17.56], [-2.87, 5.73, 18.1], [1.17, 2.52, 18.61], [-1.17, 5.04, 18.95], [2.87, 3.21, 19.47], [0.17, 1.25, 20.0], [0.23, 3.76, 20.16], [-2.18, 5.78, 20.76], [-1.18, 7.57, 21.25], [-3.86, 4.92, 21.46], [2.17, 3.21, 22.22], [-0.21, 6.26, 22.56], [-0.3, 8.91, 22.66], [-2.71, 5.88, 24.51], [1.25, 2.67, 24.02], [-1.76, 4.05, 24.19], [3.01, 3.55, 24.76], [-0.77, 2.13, 24.75], [0.01, 3.82, 7.24], [2.46, 6.16, 7.42], [1.2, 7.57, 8.17], [3.79, 4.99, 8.35], [-2.29, 3.43, 9.04], [0.08, 6.32, 9.29], [0.11, 8.83, 9.83], [2.74, 5.88, 10.16], [-1.2, 2.52, 10.76], [1.18, 5.01, 11.09], [-2.84, 3.27, 11.66], [-0.18, 1.26, 12.08], [-0.19, 3.77, 12.38], [2.15, 5.73, 12.87], [1.17, 7.56, 13.39], [3.85, 5.04, 13.73], [-2.15, 3.21, 14.25], [0.2, 6.3, 14.79], [0.2, 8.82, 14.95], [2.87, 5.73, 15.48], [-1.17, 2.52, 16.0], [1.17, 5.04, 16.34], [-2.87, 3.21, 16.86], [-0.2, 1.26, 17.4], [-0.2, 3.78, 17.56], [2.15, 5.73, 18.1], [1.17, 7.56, 18.61], [3.85, 5.04, 18.95], [-2.15, 3.21, 19.47], [0.2, 6.28, 20.02], [0.22, 8.78, 20.13], [2.87, 5.75, 20.79], [-1.1, 2.51, 21.22], [1.14, 5.0, 21.55], [-2.62, 3.51, 22.32], [0.23, 1.26, 22.64], [-0.21, 3.69, 22.71], [2.23, 5.77, 23.35], [0.63, 6.53, 24.34], [4.01, 5.15, 24.08], [1.48, 8.23, 24.79], [0.23, 4.58, 24.84], [1.24, 2.88, 37.56], [0.24, 4.9, 37.09], [1.25, 2.89, 35.29], [-0.76, 1.88, 34.67], [-0.26, 3.39, 33.58], [-1.26, 5.4, 32.9], [-0.26, 3.38, 31.16], [0.74, 1.36, 30.47], [-0.77, 1.87, 29.41], [-1.77, 3.89, 28.81], [-0.78, 1.88, 26.85], [-1.76, 3.92, 26.67], [-0.76, 6.91, 37.56], [3.25, 3.89, 37.09], [-0.76, 6.92, 35.29], [-2.77, 5.91, 34.67], [-2.26, 7.42, 33.58], [1.75, 4.4, 32.9], [-2.26, 7.41, 31.15], [-1.26, 5.41, 30.48], [-2.77, 5.9, 29.39], [1.25, 2.87, 28.79], [-2.76, 5.9, 26.8], [1.24, 2.83, 26.64], [-4.77, 4.9, 37.56], [-0.76, 1.87, 37.09], [-4.77, 4.9, 35.29], [3.25, 3.89, 34.67], [3.75, 5.4, 33.58], [-2.26, 2.38, 32.9], [3.75, 5.4, 31.15], [-0.26, 8.43, 30.46], [3.25, 3.89, 29.4], [2.25, 5.9, 28.75], [3.22, 3.84, 26.82], [2.23, 5.91, 26.52], [-1.76, 3.89, 37.56], [-2.77, 5.9, 37.09], [-1.76, 3.89, 35.29], [1.24, 7.92, 34.67], [-3.27, 4.4, 33.58], [0.74, 1.37, 32.9], [-3.28, 4.4, 31.15], [-2.27, 2.37, 30.48], [1.24, 7.93, 29.41], [-4.79, 4.91, 28.73], [1.27, 7.99, 26.88], [-4.82, 4.91, 26.5], [2.25, 5.9, 37.56], [1.24, 7.92, 37.09], [2.25, 5.91, 35.29], [0.24, 4.9, 34.67], [0.74, 6.41, 33.58], [-0.26, 8.43, 32.9], [0.74, 6.42, 31.15], [1.75, 4.4, 30.48], [0.25, 4.9, 29.42], [-0.76, 6.91, 28.75], [0.26, 4.86, 26.91], [-0.71, 6.89, 26.54]], "relaxed_positions_A": [[0.01, 8.85, 7.24], [-2.55, 6.16, 7.42], [1.2, 2.53, 8.17], [-1.22, 4.99, 8.35], [2.72, 3.43, 9.04], [0.08, 1.29, 9.29], [0.11, 3.79, 9.83], [-2.28, 5.88, 10.16], [-1.2, 7.55, 10.76], [-3.84, 5.01, 11.09], [2.18, 3.27, 11.66], [-0.18, 6.3, 12.08], [-0.19, 8.81, 12.38], [-2.87, 5.73, 12.87], [1.17, 2.52, 13.39], [-1.17, 5.04, 13.73], [2.87, 3.21, 14.25], [0.2, 1.26, 14.79], [0.2, 3.78, 14.95], [-2.15, 5.73, 15.48], [-1.17, 7.56, 16.0], [-3.85, 5.04, 16.34], [2.15, 3.21, 16.86], [-0.2, 6.3, 17.4], [-0.2, 8.82, 17.56], [-2.87, 5.73, 18.1], [1.17, 2.52, 18.61], [-1.17, 5.04, 18.95], [2.87, 3.21, 19.47], [0.18, 1.24, 19.97], [0.23, 3.76, 20.15], [-2.18, 5.77, 20.72], [-1.18, 7.58, 21.26], [-3.85, 4.9, 21.49], [2.18, 3.2, 22.21], [-0.25, 6.23, 22.51], [-0.27, 8.87, 22.69], [-2.69, 5.89, 24.43], [1.27, 2.68, 24.06], [-1.74, 4.05, 24.2], [3.03, 3.58, 24.74], [-0.73, 2.13, 24.74], [0.01, 3.82, 7.24], [2.46, 6.16, 7.42], [1.2, 7.57, 8.17], [3.79, 4.99, 8.35], [-2.29, 3.43, 9.04], [0.08, 6.32, 9.29], [0.11, 8.83, 9.83], [2.74, 5.88, 10.16], [-1.2, 2.52, 10.76], [1.18, 5.01, 11.09], [-2.84, 3.27, 11.66], [-0.18, 1.26, 12.08], [-0.19, 3.77, 12.38], [2.15, 5.73, 12.87], [1.17, 7.56, 13.39], [3.85, 5.04, 13.73], [-2.15, 3.21, 14.25], [0.2, 6.3, 14.79], [0.2, 8.82, 14.95], [2.87, 5.73, 15.48], [-1.17, 2.52, 16.0], [1.17, 5.04, 16.34], [-2.87, 3.21, 16.86], [-0.2, 1.26, 17.4], [-0.2, 3.78, 17.56], [2.15, 5.73, 18.1], [1.17, 7.56, 18.61], [3.85, 5.04, 18.95], [-2.15, 3.21, 19.47], [0.21, 6.28, 19.99], [0.23, 8.79, 20.13], [2.9, 5.73, 20.77], [-1.08, 2.5, 21.24], [1.15, 4.99, 21.57], [-2.6, 3.5, 22.29], [0.2, 1.25, 22.61], [-0.19, 3.68, 22.71], [2.18, 5.8, 23.32], [0.55, 6.6, 24.3], [3.97, 5.19, 24.07], [1.53, 8.2, 24.79], [0.22, 4.65, 24.83], [1.26, 2.89, 37.56], [0.26, 4.9, 37.09], [1.27, 2.89, 35.28], [-0.74, 1.88, 34.67], [-0.24, 3.39, 33.58], [-1.24, 5.41, 32.9], [-0.24, 3.39, 31.16], [0.76, 1.37, 30.47], [-0.74, 1.88, 29.4], [-1.74, 3.9, 28.8], [-0.75, 1.89, 26.86], [-1.73, 3.92, 26.67], [-0.74, 6.91, 37.56], [3.27, 3.89, 37.09], [-0.74, 6.92, 35.28], [-2.75, 5.91, 34.67], [-2.25, 7.42, 33.58], [1.77, 4.4, 32.9], [-2.24, 7.42, 31.15], [-1.24, 5.41, 30.47], [-2.75, 5.91, 29.38], [1.26, 2.88, 28.79], [-2.75, 5.91, 26.82], [1.26, 2.86, 26.64], [-4.75, 4.9, 37.56], [-0.74, 1.88, 37.09], [-4.75, 4.9, 35.28], [3.27, 3.9, 34.67], [3.77, 5.41, 33.58], [-2.25, 2.38, 32.9], [3.78, 5.4, 31.15], [-0.24, 8.43, 30.46], [3.27, 3.89, 29.38], [2.27, 5.91, 28.76], [3.25, 3.86, 26.82], [2.26, 5.91, 26.54], [-1.75, 3.89, 37.56], [-2.75, 5.91, 37.09], [-1.74, 3.9, 35.28], [1.26, 7.92, 34.67], [-3.25, 4.4, 33.58], [0.76, 1.38, 32.9], [-3.26, 4.4, 31.15], [-2.25, 2.38, 30.48], [1.26, 7.93, 29.39], [-4.77, 4.91, 28.74], [1.29, 7.97, 26.88], [-4.77, 4.91, 26.5], [2.27, 5.91, 37.56], [1.26, 7.92, 37.09], [2.27, 5.91, 35.28], [0.26, 4.9, 34.67], [0.76, 6.41, 33.58], [-0.24, 8.43, 32.9], [0.76, 6.42, 31.16], [1.77, 4.4, 30.47], [0.27, 4.9, 29.41], [-0.73, 6.92, 28.75], [0.27, 4.88, 26.9], [-0.71, 6.9, 26.54]], "largest_force_eV_per_A": 0.042}, "notes_on_the_results": {"warnings": ["HfO₂'s bare levels, and so the dipole, are those of its partly filled plane, and may be far from a real surface's. So may the line-up, where the crystals hardly bond.", "The joined cell has rearranged, moving an atom of O in HfO₂ by 1.7 Å, and another search could end elsewhere."]}, "run_times": ["structure search with the learned potential PET-MAD and D3 (144 atoms): 284 s on 16 vCPUs (AMD EPYC).", "r²SCAN+rVV10 potentials and edges of a bulk crystal in our DFT code (12 atoms): 10 s on 16 vCPUs (Intel Xeon).", "HSE06 band edges of a bulk crystal in our DFT code (12 atoms): 11 s on 16 vCPUs (AMD EPYC).", "r²SCAN+rVV10 relaxation of a slab in our DFT code, 3 runs (60 to 144 atoms): 40 to 312 s each on 16 vCPUs (AMD EPYC).", "r²SCAN+rVV10 single point of a slab in our DFT code (144 atoms): 305 s on 60 vCPUs (Intel Xeon).", "r²SCAN+rVV10 single point of a slab in our DFT code, 2 runs (60 to 84 atoms): 69 to 198 s each on 16 vCPUs (AMD EPYC)."]}